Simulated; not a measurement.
{"film": "amorphous Ga–Zn oxide (Ga:Zn = 1:2)", "defect": "one H in an oxygen vacancy", "series": "Single H atoms in oxygen vacancies in amorphous Ga–Zn oxide (Ga:Zn = 1:2), from site to site", "method": "Plane-wave PAW DFT in our DFT code, at the one k-point (¼, ¼, ¼) and at the film's own fixed lattice. r²SCAN found the structures, with the middle of a smooth cutoff at 330 eV in the searches and then at 540 eV. HSE06, DD-PBE0 and HISS are single points at those structures, at 510 eV. DD-PBE0 has 1/ε∞ = 0.302 of exact exchange, by the film's calculated ε∞, and HISS is a double range-separated hybrid. An even number of electrons was relaxed without spin, and then tested for a lower magnetic state in r²SCAN, but in the hybrids only at saddles with a narrow gap. \"HSE06, relaxed\" is no single point, but has each structure converged again in HSE06. At each charge DFT relaxed starting structures about the site, and for a full shell that stayed there a learned potential proposed more. The lowest form at the site was taken, which needn't be the lowest in the cell. Where hops were searched, it then settled, step by step, into any lower minimum that it reaches with its electrons kept, either over less than 0.2 eV or, if that minimum is no hop away, by a way no higher than its lowest hop. Values are for the settled form unless they say otherwise. Only forms with the H on metal were searched, and a hydroxyl beside trapped electrons may lie lower. Further electrons count as the defect's if a metal within 4.2 Å of the H has a good share of them, so their trap may be a new bond beside it. Some starts at −1 moved metals or an O by 1 to 3 Å to make room for one, and how fast such a form arises is unknown. The learned potential followed up only the first round of those starts, and only where that gave a new or lower form. A hop moves an O or H by over 1.5 Å to another site, or changes what an H is bonded to. It keeps any trapped electrons at every minimum and saddle on its way, and in r²SCAN has a barrier back of at least 0.15 eV. Its barrier is r²SCAN's highest saddle over the start, with no zero-point energy or correction for images. Where it has several, those within 0.1 eV of that one were tested too, and some lower ones, as where its prefactor is large. Its rate adds the waiting time over any of them that lengthens the wait by a quarter or more in some method. An untested one may still be the slowest. A rate is along that one way, and counts no time in any minimum but the start. A hop's end may fall further. A single hop may be undone, so these aren't the activation energies of diffusion. Climbing-image nudged elastic bands (NEBs) ran towards the likeliest neighbouring minima. A saddle was sought at each hump, and any that converged was relaxed down both sides, until saddles, or NEBs with no hump, joined the two ends, or a few rounds had run. The lowest hops found are given, with each sort of end in turn. Rates are from harmonic transition-state theory with quantum modes and no thermal expansion, times Skodje and Truhlar's tunnelling factor for a parabolic barrier. A prefactor is one saddle's rate divided by exp(−barrier/kT), so it includes the zero-point energy, which the barrier leaves out. Every method's rate has r²SCAN's prefactor, in which any other mode within 15 cm⁻¹ of zero counts as 15. The modes are the whole cell's, at the lower cutoff. Structures and charges are r²SCAN's. In, Ga and Zn count as bonded to O within 2.65, 2.35 and 2.5 Å, and to H within 2.45, 2.2 and 2.25. A bond to O is broken or made if it passes that by 0.15 Å on both sides. Coordinates are in Å from the O, the vacant site, the H or the middle of two H.", "film's_making": "The film is modelled by 7 cubic, periodic and stoichiometric cells of 156 atoms, with no surface and no hydrogen of their own. A learned potential cooled each from a melt, at 30 K/ps from 1,900 to 700 K, at no pressure. Most compositions were cooled more slowly, but those like this one then tend to crystallise. 1 more of this film's cells was dropped for beginning to crystallise. r²SCAN relaxed the cells to zero pressure, though a cube keeps a shear stress of about 1 GPa, and aged them: it put a vacancy (neutral, and +2) or a proton at each O, or a hydride beside each metal atom, relaxed, undid that and relaxed again, and kept any form that was over 0.04 eV lower with no O–O or metal–metal bond. A wider search can still find lower ones. A sputtered or ALD film isn't made so, and its structure may differ.", "known_errors": "At 34 sites r²SCAN's search was repeated with twice the effort and another seed. Of their 50 lowest barriers, 37 stayed within 0.05 eV. The rest moved by a median of 24%, and three several-fold, mostly as the defect began in another form. At the full cutoff and with opposite finite differences, 12 hops' r²SCAN prefactors moved by 0.08 of a decade (root mean square; 20%), but the harmonic approximation itself wasn't tested. Converged again in cells eight times as large, in r²SCAN at the lower cutoff, 61 barriers moved by 0.10 eV (root mean square; 12% of their mean), and most where the defect rearranges the film widely. Nine more had saddles whose filled level lay over r²SCAN's conduction edge or within 0.3 eV of it, and at least four of those ionised. Even with their electrons kept at the defect, the nine fell by 25% on average (17% in HSE06 at those structures), and two by over 75%. At the same structures, 31 r²SCAN barriers differed in VASP by 0.05 eV (root mean square; 6%). Against the RPA at the same structures, 36 barriers of defects with H were on average 12% lower in r²SCAN, and 7 to 8% in HSE06 and DD-PBE0, while HISS's scattered by 12%. For 24 of bare vacancies, the root mean square difference was 5% in HSE06 and DD-PBE0, 10% in r²SCAN and 14% in HISS.", "lab_check": "We found no measured barrier or rate that is known to be this defect's, so these values are unchecked. Models of films' anneals and transistors' drift that were built on like calculations have missed their tests against measurements.", "cell": {"atoms": "Ga24 Zn48 O84", "side_Å": 12.67, "film's_density_g/cm³": 5.14}, "site": "cell 5, site 113 (GaZn2), an O that was chosen at random, apart from its cell's others", "charges": [{"charge": "+1", "start": {"vacant_O_site_in_the_perfect_film": {"its_metals_(and_how_many_O_each_has)": "Ga at 1.77 Å (4 O), Zn at 1.90 Å (4 O), Zn at 1.96 Å (4 O)", "Bader_charge_e": -1.3, "electron's_potential_energy_over_the_mean_at_O_eV": 0.59}, "hydrogen_is": "H on metal", "hydrogen": [{"nearest_O_Å": 2.539, "its_metals": "Ga at 1.58 Å (3 O), Zn at 1.90 Å (3 O)", "Bader_charge_e": -0.44}]}, "search": "36 relaxations at neighbouring places, 24 NEBs and 22 saddles", "hops": [{"hop": "from H on metal to a hydroxyl", "saddles_on_the_way": 1, "H_moves_Å": [1.88], "film's_change": {"furthest_move": "Zn by 0.45 Å"}, "saddle": {"its_unstable_mode_moves_most": "H", "hydrogen": [{"nearest_O_Å": 1.438, "next_O_Å": 2.57, "between_those_O_Å": 2.8, "nearest_O's_metals": "Ga at 1.87 Å (4 O), Zn at 2.01 Å (4 O), Zn at 2.05 Å (5 O)", "its_metals": "Ga at 1.74 Å (3 O), Zn at 2.20 Å (3 O)", "Bader_charge_e": 0.0}], "atoms_within_3.5_Å_of_the_moving_H_xyz": "H 0.00 0.00 0.00; O 0.09 -1.10 0.93; Ga -0.68 0.22 -1.58; Zn 1.09 1.89 -0.28; Ga 0.75 -0.08 2.34; O 1.93 0.96 1.40; O -2.21 -0.90 -1.10; Zn -1.68 -2.04 0.50; O 0.34 -0.90 -2.66; Zn -1.43 2.27 1.26; Zn 2.96 -0.25 0.10; Zn 1.09 -2.78 0.50; O 2.52 1.07 -1.33; O -0.68 1.08 2.79; O 0.08 3.28 0.60; O -1.72 1.34 -2.67; O 2.69 -2.13 -0.30", "imaginary_wavenumber_cm⁻¹": 1134}, "end": {"hydrogen_is": "a hydroxyl", "hydrogen": [{"nearest_O_Å": 0.982, "next_O_Å": 2.57, "between_those_O_Å": 2.82, "nearest_O's_metals": "Ga at 1.93 Å (4 O), Zn at 2.06 Å (4 O), Zn at 2.26 Å (5 O)", "Bader_charge_e": 0.52}], "trapped_electrons": {"of_the_highest_filled_level": "Ga with 3 O has 21% (and gains 0.81 e), Zn with 3 O has 15% (and gains 0.32 e)", "closest_of_those_metals": "Ga–Zn at 2.51 Å, against 3.19 in the perfect film"}}, "end_over_the_start_eV": {"r²SCAN": 0.15, "HSE06": 0.1, "DD-PBE0": 0.15, "HISS": 0.3, "HSE06, relaxed": 0.11}, "barrier_eV": {"r²SCAN": 0.88, "HSE06": 0.92, "DD-PBE0": 0.99, "HISS": 1.14, "HSE06, relaxed": 0.93}, "barrier's_range_across_methods": {"eV": 0.26, "percent_of_their_mean": 27}, "zero-point_change_eV": -0.09, "rates": {"100 °C": {"prefactor_THz": 210.0, "log10_of_the_rate_per_second": {"r²SCAN": 2.4, "HSE06": 1.9, "DD-PBE0": 1.0, "HISS": -1.1, "HSE06, relaxed": 1.8}, "range_in_decades": 3.5, "H's_rate_over_D's": 3.2}, "250 °C": {"prefactor_THz": 77.0, "log10_of_the_rate_per_second": {"r²SCAN": 5.4, "HSE06": 5.0, "DD-PBE0": 4.4, "HISS": 2.9, "HSE06, relaxed": 5.0}, "range_in_decades": 2.5, "H's_rate_over_D's": 2.1}, "400 °C": {"prefactor_THz": 52.0, "log10_of_the_rate_per_second": {"r²SCAN": 7.1, "HSE06": 6.8, "DD-PBE0": 6.3, "HISS": 5.2, "HSE06, relaxed": 6.8}, "range_in_decades": 1.9, "H's_rate_over_D's": 1.8}}}, {"hop": "from H on metal to a hydroxyl", "saddles_on_the_way": 2, "H_moves_Å": [2.86], "film's_change": {"furthest_move": "Ga by 0.91 Å", "move_over_0.5_Å": "1 Ga", "bonds_broken": "1 Ga–O", "bonds_made": "1 Ga–O"}, "saddle": {"its_unstable_mode_moves_most": "H", "hydrogen": [{"nearest_O_Å": 1.456, "its_metals": "Ga at 1.70 Å (3 O), Zn at 2.24 Å (4 O)", "Bader_charge_e": -0.01}], "atoms_within_3.5_Å_of_the_moving_H_xyz": "H 0.00 0.00 0.00; O -1.08 0.25 -0.95; Ga 0.48 -1.50 0.63; Zn 1.81 0.82 1.03; Zn -0.42 1.99 -1.45; O -1.33 -2.19 0.54; O 1.36 2.33 -0.55; O 1.31 -2.38 -0.81; Ga -2.67 -0.88 0.44; O -2.38 0.65 1.51; Zn -0.65 1.08 2.81; O 0.87 2.09 2.16; Ga -1.90 -0.54 -2.44; Zn 2.77 -0.96 -1.48; O 3.32 -0.14 0.21; O 0.86 -2.33 2.32; O -1.52 3.11 0.03", "imaginary_wavenumber_cm⁻¹": 1156}, "end": {"hydrogen_is": "a hydroxyl", "hydrogen": [{"nearest_O_Å": 0.977, "next_O_Å": 2.04, "between_those_O_Å": 2.97, "nearest_O's_metals": "Ga at 1.90 Å (5 O), Zn at 2.02 Å (4 O)", "Bader_charge_e": 0.59}], "trapped_electrons": {"of_the_highest_filled_level": "Ga with 3 O has 24% (and gains 0.81 e), Zn with 3 O has 14% (and gains 0.28 e), Zn with 4 O has 5% (and gains 0.09 e)", "closest_of_those_metals": "Ga–Zn at 2.48 Å, against 3.19 in the perfect film"}}, "end_over_the_start_eV": {"r²SCAN": 0.13, "HSE06": 0.11, "DD-PBE0": 0.16, "HISS": 0.32, "HSE06, relaxed": 0.11}, "barrier_eV": {"r²SCAN": 1.18, "HSE06": 1.25, "DD-PBE0": 1.34, "HISS": 1.56, "HSE06, relaxed": 1.26}, "barrier's_range_across_methods": {"eV": 0.39, "percent_of_their_mean": 29}, "zero-point_change_eV": -0.13, "rates": {"100 °C": {"prefactor_THz": 1300.0, "log10_of_the_rate_per_second": {"r²SCAN": -0.8, "HSE06": -1.8, "DD-PBE0": -3.0, "HISS": -6.0, "HSE06, relaxed": -1.9}, "range_in_decades": 5.2, "H's_rate_over_D's": 3.3}, "250 °C": {"prefactor_THz": 400.0, "log10_of_the_rate_per_second": {"r²SCAN": 3.3, "HSE06": 2.5, "DD-PBE0": 1.7, "HISS": -0.5, "HSE06, relaxed": 2.5}, "range_in_decades": 3.7, "H's_rate_over_D's": 2.1}, "400 °C": {"prefactor_THz": 250.0, "log10_of_the_rate_per_second": {"r²SCAN": 5.6, "HSE06": 5.0, "DD-PBE0": 4.3, "HISS": 2.7, "HSE06, relaxed": 5.0}, "range_in_decades": 2.9, "H's_rate_over_D's": 1.8}}}, {"hop": "H moves among the metals", "saddles_on_the_way": 2, "H_moves_Å": [4.07], "film's_change": {"furthest_move": "Zn by 0.86 Å", "move_over_0.5_Å": "3 Zn, 2 O and 1 Ga", "bonds_broken": "1 Ga–O and 2 Zn–O", "bonds_made": "1 Ga–O and 2 Zn–O"}, "saddle": {"its_unstable_mode_moves_most": "H", "hydrogen": [{"nearest_O_Å": 2.322, "its_metals": "Zn at 1.53 Å (2 O), Zn at 1.82 Å (4 O)", "Bader_charge_e": -0.37}], "atoms_within_3.5_Å_of_the_moving_H_xyz": "H 0.00 0.00 0.00; Zn -0.71 -0.39 1.29; Zn 1.70 -0.62 -0.19; Ga -0.48 0.49 -2.17; O -1.82 1.04 -1.01; O 1.40 0.63 -1.82; O 1.98 0.31 1.61; O 0.85 -2.40 -0.47; O -2.25 0.49 1.97; O -0.29 -1.83 2.51; O -0.67 -1.24 -2.96; Zn -0.15 -2.81 -2.02; Zn -2.66 2.22 0.24; Zn 0.72 -3.16 1.26", "imaginary_wavenumber_cm⁻¹": 119}, "end": {"hydrogen_is": "H on metal", "hydrogen": [{"nearest_O_Å": 2.418, "its_metals": "Zn at 1.65 Å (4 O), Zn at 1.89 Å (4 O)", "Bader_charge_e": -0.44}]}, "end_over_the_start_eV": {"r²SCAN": 1.7, "HSE06": 1.86, "DD-PBE0": 1.95, "HISS": 2.18, "HSE06, relaxed": 1.86}, "barrier_eV": {"r²SCAN": 2.18, "HSE06": 2.37, "DD-PBE0": 2.5, "HISS": 2.77, "HSE06, relaxed": 2.38}, "barrier's_range_across_methods": {"eV": 0.59, "percent_of_their_mean": 24}, "zero-point_change_eV": -0.13, "rates": {"100 °C": {"prefactor_THz": 720.0, "log10_of_the_rate_per_second": {"r²SCAN": -14.6, "HSE06": -17.2, "DD-PBE0": -18.9, "HISS": -22.6, "HSE06, relaxed": -17.3}, "range_in_decades": 7.9, "H's_rate_over_D's": 1.0}, "250 °C": {"prefactor_THz": 450.0, "log10_of_the_rate_per_second": {"r²SCAN": -6.4, "HSE06": -8.2, "DD-PBE0": -9.4, "HISS": -12.0, "HSE06, relaxed": -8.3}, "range_in_decades": 5.6, "H's_rate_over_D's": 1.1}, "400 °C": {"prefactor_THz": 370.0, "log10_of_the_rate_per_second": {"r²SCAN": -1.8, "HSE06": -3.2, "DD-PBE0": -4.1, "HISS": -6.2, "HSE06, relaxed": -3.3}, "range_in_decades": 4.4, "H's_rate_over_D's": 1.1}}}]}], "note_on_the_runs": "A run of rough relaxations has up to four, with the time of all and the steps of the longest.", "run_times": ["rough r²SCAN relaxations of a search, in our DFT code, 9 runs (156 atoms): 428 to 1,860 s each on 4 vCPUs (AMD EPYC, Intel Xeon).", "rough r²SCAN bands, with their saddles and descents, in our DFT code, 24 runs (156 atoms): 182 to 3,965 s each on 4 vCPUs (AMD EPYC, Intel Xeon).", "r²SCAN saddle search and single point, in our DFT code, 3 runs (156 atoms): 155 to 285 s each on 8 vCPUs (AMD EPYC).", "single points in HSE06, DD-PBE0, HISS, with the search for lower states, in our DFT code, 6 runs (156 atoms): 40 to 75 s each on one H100.", "HSE06 saddle search and single point, in our DFT code, 3 runs (156 atoms): 25 to 32 s each on one H100.", "r²SCAN relaxation and single point, in our DFT code, 3 runs (156 atoms): 135 to 433 s each on 8 vCPUs (AMD EPYC).", "HSE06 relaxation and single point, in our DFT code, 3 runs (156 atoms): 22 s each on one H100.", "the whole cell's rough r²SCAN force constants, by finite differences, in our DFT code, 4 runs (156 atoms): 148 to 208 s each on one H100."]}